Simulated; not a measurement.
{"formula": "Fr2PCl7", "space_group": "Fm-3m", "property": "Bader charges", "method": {"name": "r²SCAN+rVV10, with Bader's analysis of the density", "program": "our DFT code", "known_error": "In our tests on over 100 crystals, our DFT code's and VASP's mean charges of an element differed by 0.01 e in the median, and by about 0.3 e at most, in perchlorates, where our DFT code's match a calculation with all the electrons."}, "notes": ["Sites are numbered by element in the order of the structure's list, and are given only where an element's atoms differ by 0.05 e or more.", "A Bader charge is not an oxidation state: in a salt it's usually smaller, and in an alloy it also counts how the atoms share the space.", "Our own script averages the atoms' charges, and gives any maximum of the density on a bond between two like atoms of a non-metal or metalloid to those atoms.", "The values leave out spin–orbit coupling.", "The remaining notes are on the crystal's structure and ground state.", "Nearly all the compounds of Fr from which the hull is built are copies of like elements' compounds, so a missing competing phase is likelier than usual.", "The gap of a halide in r²SCAN+rVV10 is typically 25 to 35% too narrow, by our tests."], "structure": {"cell": {"a": 10.503}, "sites": [["Fr", "8c", 0.25, 0.25, 0.25], ["P", "4a", 0, 0, 0], ["Cl", "4b", 0.5, 0.5, 0.5], ["Cl", "24e", 0.2088, 0, 0]], "relaxed_in": "r²SCAN+rVV10", "starting_structure": "a guess, made by putting other elements into another crystal's structure, with its cell estimated from like compounds, by learned potentials and a fit to DFT's volumes"}, "values": {"mean_charges_e": {"Fr": 0.9, "P": 1.8, "Cl": -0.52}, "charges_of_unlike_sites_e": {"Cl1": -0.57, "Cl2": -0.51}, "mean_basin_volumes_Å3": {"Fr": 42.2, "P": 8.0, "Cl": 28.2}}, "ground_state": {"method": "r²SCAN+rVV10", "program": "our DFT code", "energy_above_hull_meV_per_atom": 25, "magnetic_order": "none"}, "run_times": {"this_property": ["Our DFT code, r²SCAN+rVV10 single point with Bader charges (10 atoms, 5×5×5 k-mesh): 28 s on 4 vCPUs (Intel Xeon)."]}}